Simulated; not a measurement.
{"formula": "SrBi(BF4)F6", "space_group": "P2_1/c", "property": "elastic stiffness", "method": {"name": "r²SCAN, from the stresses under strains of about 1% with the atoms relaxed, at 0 K", "program": "dft", "known_error": "In our tests of r²SCAN on semiconductors and insulators without moments, the bulk modulus was typically 6% from the measured one (167 crystals), and the shear modulus 4%, mostly too high (57)."}, "notes": ["The constants are the independent ones, in Voigt's notation, with x along a and y in the plane of a and b.", "The first three moduli are a polycrystal's, as Hill's means of Reuss's and Voigt's bounds, and they give the sound speeds and the Debye temperature. The hydrostatic bulk modulus is a single crystal's, in the limit of zero pressure. The minimum conductivity is Cahill's estimate of what vibrations alone would carry in the same solid fully disordered, at high temperature, and isn't the crystal's.", "An elastically stable crystal can still have unstable vibrations.", "The values leave out spin–orbit coupling.", "The remaining notes are on the crystal's structure and ground state.", "The gap of a halide in r²SCAN is typically 25 to 35% too narrow, by our tests."], "values": {"bulk_modulus_GPa": 26.4, "shear_modulus_GPa": 14.0, "young_modulus_GPa": 35.7, "poisson_ratio": 0.27, "elastically_stable": true, "elastic_constants_GPa": {"C11": 47.3, "C12": 22.9, "C13": 5.8, "C22": 54.7, "C23": 19.8, "C33": 47.2, "C44": 20.8, "C55": 9.9, "C66": 10.1, "C15": 2.5, "C25": 0.7, "C35": 1.1, "C46": -0.5}, "density_g_per_cm3": 4.24, "hydrostatic_bulk_modulus_GPa": 25.5, "bulk_modulus_bounds_GPa": [25.5, 27.4], "shear_modulus_bounds_GPa": [13.1, 14.9], "universal_anisotropy_index": 0.73, "bulk_over_shear_modulus": 1.89, "young_moduli_along_x_y_z_GPa": [37.0, 37.3, 39.8], "linear_compressibilities_along_x_y_z_per_TPa": [16.9, 5.08, 17.1], "longitudinal_sound_speed_km_per_s": 3.26, "transverse_sound_speed_km_per_s": 1.82, "mean_sound_speed_km_per_s": 2.02, "debye_temperature_K": 244, "minimum_lattice_thermal_conductivity_W_per_m_K": 0.63}, "structure": {"cell": {"a": 8.761, "b": 10.22, "c": 8.697, "beta": 89.36}, "sites": [["Sr", "4e", 0.1883, 0.0293, 0.2542], ["Bi", "4e", 0.3209, 0.056, 0.7407], ["B", "4e", 0.0615, 0.747, 0.4991], ["F", "4e", -0.0045, 0.1664, 0.1171], ["F", "4e", 0.062, 0.1922, 0.4258], ["F", "4e", 0.0933, 0.0523, 0.7128], ["F", "4e", 0.1427, 0.6695, 0.6021], ["F", "4e", 0.1582, 0.6571, 0.938], ["F", "4e", 0.2868, 0.0672, 0.9698], ["F", "4e", 0.3206, 0.2476, 0.2333], ["F", "4e", 0.3347, 0.636, 0.2492], ["F", "4e", 0.3448, 0.0605, 0.5102], ["F", "4e", 0.4516, 0.5657, 0.7299]], "relaxed_in": "r²SCAN", "starting_structure": "a guess, made by putting other elements into another crystal's structure, and relaxing or resizing it with learned potentials"}, "ground_state": {"method": "r²SCAN", "program": "dft", "energy_above_hull_meV_per_atom": 0, "magnetic_order": "none"}, "run_times": {"this_property": ["r²SCAN relaxation in a fixed cell for the elastic constants, 9 runs (52 atoms, 36 k-points): from 65 s (3 steps) to 2.9 min (6 steps) on 16 vCPUs (Intel Xeon), summing to 17 min."]}}